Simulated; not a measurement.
{"material": "P4/mmm CoPt(101) on P-3m1 Mg₃Sb₂(0001)", "family": "metals on semiconductors and insulators", "design": {"substrate": "Mg3Sb2", "film": "CoPt", "fit": 1}, "method": "One abrupt interface between two stoichiometric slabs in vacuum, at 0 K, with the film strained to the substrate. Indices are on the axes of each space group's standard setting. Each crystal was relaxed beforehand in r²SCAN+rVV10 in VASP. The learned potential PET-MAD ranked its faces and endings, and with D3 chose the arrangement, and but for magnetic metals and some other magnets set the film's thinning and inner displacements and each slab's far face, which DFT holds as they are. r²SCAN+rVV10 in our DFT code (PAW, 480 eV, dipole correction) relaxed up to 6 Å on each side of the interface, and the same atoms of each slab alone, for up to three pairs of endings. The values are those of the pair with the highest work of separation less the cost of its two cuts, which is the potential's less what the bare slabs gain in DFT. Band edges are those of the unstrained bulk crystals in HSE06, plus any spin–orbit shift from r²SCAN in VASP, lined up by the atoms' potentials in each slab's middle, and followed to the interface along any field there.", "check_against_measurements": {"summary": "The barriers were compared with published measurements on 249 pairs, whatever face was measured and with a pair's two barriers related by its measured gap, and were 0.45 eV off for electrons and 0.53 for holes (root mean square), with the largest misses on wide gaps. Their differences between two substrates under one metal beat predicting none, though for electrons only narrowly without the gaps of over 5 eV, but those between two metals on one substrate didn't: they were 0.44 eV off against 0.38, though 70% of those measured at 0.2 eV or more had the right sign. The works were compared with those of 62 pairs, mostly from liquid drops on ceramics or glass and then raised by 28% (the median by which the solid metals' calculated surface energies exceed their liquids' measured surface tensions), and were 0.76 J/m² too high on average, most of all on nitrides, SiC and diamond, and their differences were worse than predicting none (1.04 against 0.54 J/m²). The dipole is unchecked. Where two metals' barriers were calculated to differ by 0.65 eV or more, the measured difference was typically a third of that, so a ranking of metals is the calculation's, and may not hold in real contacts. The 25 electron barriers that were calculated at 0.6 eV or less, with 1.5 eV or more for holes, were 0.5 eV too low on average. About a fifth of the library was added after this comparison: most of its magnets, ordered alloys and semimetals, every crystal of over 24 atoms, and those with Pr, Nd or a noble gas. Eleven electron barriers with those metals, seven of them Cr's, were then 0.77 eV off, or 0.43 without Cr on BN, which was 2.2 eV too low. Three more were stopped unfinished.", "properties": {"electron barrier": {"bar": "missed, with an error in a change of substrate of 0.63 eV, against a bar of 0.40 and 1.31 for predicting no change", "least_change_taken_as_resolved": "0.65 eV"}, "hole barrier": {"bar": "missed, with an error in a change of substrate of 0.80 eV, against a bar of 0.40 and 1.71 for predicting no change", "least_change_taken_as_resolved": "0.8 eV"}}, "failed": {"a barrier's change between two metals on one substrate": "an error of 0.44 eV, against a bar of 0.40 and 0.38 for predicting no change", "work of separation": "an error in a change of 1.04 J/m², against a bar of 0.45 and 0.54 for predicting no change"}}, "known_limit": "Against measurements of liquid metals on crystals with a gap, this method's works of separation did worse than predicting no change. They are those of ideal, clean faces, and can be many times the measured ones, above all on diamond, SiC and nitrides.", "warnings": ["Nothing tests how far the two crystals would react in time, or whether this interface could be grown. Other faces, endings or oxygen contents can give very different values."], "caution": "Some of these results are doubtful; see the notes after them.", "substrate": {"formula": "Mg3Sb2", "space_group": "P-3m1", "lattice_lengths_A": [4.559, 4.559, 7.203], "face": "(0001)", "cells_in_the_ending": 1, "outer_planes_before_relaxing": "Mg, Sb at 1.0 Å, Mg at 2.6 Å", "on_the_relaxed_bare_face": "each element's outermost atom lies at a depth of 0.0 Å for Mg and 0.7 Å for Sb", "hse06_gap_eV": 0.52, "r2scan_rvv10_gap_without_spin_orbit_coupling_eV": 0.54, "spin_orbit_coupling_included": true, "bare_ionisation_energy_eV": 3.56, "bare_electron_affinity_eV": 3.05}, "film": {"formula": "CoPt", "space_group": "P4/mmm", "lattice_lengths_A": [2.672, 2.672, 3.711], "face": "(101)", "cells_in_the_ending": 1, "outer_planes_before_relaxing": "CoPt, CoPt at 2.2 Å", "on_the_relaxed_bare_face": "each element's outermost atom lies at a depth of 0.0 Å for Pt and 0.1 Å for Co", "note": "The lattice lengths are the unstrained crystal's, and the bare levels the strained film's.", "bare_work_function_eV": 5.17}, "fit": "3 cells of CoPt(101) on 2 of Mg₃Sb₂(0001), with [10-1] along [11-20], in 36.0 Å² and 76 atoms; the film is strained by −0.3% and −1.5% in the plane and +1.0% along its normal", "values": {"electron_barrier_eV": -0.39, "hole_barrier_eV": 0.91, "work_of_separation_J_per_m2": 1.87, "shortest_distance_across_A": 2.6, "interface_dipole_eV": 2.51}, "standard_errors": {"electron_barrier_eV": 0.39, "hole_barrier_eV": 0.39, "interface_dipole_eV": 0.39}, "definitions": {"electron_barrier_eV": "The substrate's conduction edge less the Fermi level.", "hole_barrier_eV": "The Fermi level less the substrate's valence edge.", "work_of_separation_J_per_m2": "The energy to part the interface into two relaxed slabs, with the film still strained.", "shortest_distance_across_A": "The shortest distance between an atom of the substrate and one of the film.", "interface_dipole_eV": "How far joining raises the film's levels against the substrate's, from where a common vacuum level puts them.", "standard_errors": "Rough allowances for tied endings, a field in a slab, charge in r²SCAN's bands or a semimetal's gap on the k-mesh. They aren't statistical, and leave out the method's own error."}, "search": ["the learned potential PET-MAD, with D3's dispersion, relaxed 32 placings, and has a work of separation of 2.57 J/m² for this one", "Mg₃Sb₂ ends, before relaxing and in one cell of its face, in Mg, Sb at 1.0 Å, Mg at 2.6 Å", "CoPt ends, before relaxing and in one cell of its face, in CoPt, CoPt at 2.2 Å", "CoPt's (101) is (111) on the fcc-like axes that are often used for it", "the potential has no spin, and was given Ni in place of Co", "in the search, ferromagnetic CoPt kept its bulk's structure throughout"], "other_endings": [], "bonding": "shortest distance across 2.60 Å (Pt–Mg, the film's atom first); contacts within 1.17 times their covalent radii and 0.7 Å of both atoms' shortest: Pt–Mg 8.3 per nm² at 2.60–2.76 Å, Co–Mg 8.3 per nm² at 2.67–2.89 Å, Pt–Sb 8.3 per nm² at 2.73–2.86 Å, Co–Sb 8.3 per nm² at 2.75–2.86 Å", "structure": {"cell_A": [[4.559, 0.0, 0.0], [0.0, 7.897, 0.0], [0.0, 0.0, 53.76]], "symbols": "Mg Sb Mg Sb Mg Mg Sb Mg Sb Mg Mg Sb Mg Sb Mg Mg Sb Mg Sb Mg Mg Sb Mg Sb Mg Mg Sb Mg Sb Mg Mg Sb Mg Sb Mg Mg Sb Mg Sb Mg Co Pt Co Pt Co Pt Co Pt Co Pt Co Pt Co Pt Co Pt Co Pt Co Pt Co Pt Co Pt Co Pt Co Pt Co Pt Co Pt Co Pt Co Pt", "substrate_atoms": 40, "positions_from_the_learned_potential_A": [[2.28, 1.32, 7.21], [4.56, 2.64, 7.92], [0.01, 0.0, 9.66], [2.28, 1.32, 11.25], [4.56, 2.63, 12.25], [2.28, 1.32, 14.17], [4.56, 2.63, 15.18], [0.0, 0.0, 16.81], [2.28, 1.32, 18.45], [4.56, 2.63, 19.46], [2.28, 1.32, 21.37], [4.56, 2.63, 22.38], [0.0, 0.0, 24.02], [2.28, 1.32, 25.66], [4.56, 2.63, 26.66], [2.28, 1.32, 28.58], [4.52, 2.64, 29.68], [0.04, 0.02, 30.96], [1.31, 0.61, 33.41], [3.49, 2.33, 33.43], [4.56, 5.27, 7.21], [2.28, 6.59, 7.92], [2.29, 3.95, 9.66], [0.0, 5.26, 11.25], [2.28, 6.58, 12.25], [4.56, 5.26, 14.17], [2.28, 6.58, 15.18], [2.28, 3.95, 16.81], [4.56, 5.26, 18.45], [2.28, 6.58, 19.46], [4.56, 5.26, 21.37], [2.28, 6.58, 22.38], [2.28, 3.95, 24.02], [4.56, 5.26, 25.66], [2.28, 6.58, 26.66], [4.56, 5.26, 28.58], [2.31, 6.58, 29.7], [2.24, 3.95, 30.98], [0.77, 4.55, 33.37], [3.06, 6.3, 33.43], [3.42, 7.33, 46.55], [1.14, 0.75, 46.55], [0.41, 7.33, 44.36], [2.69, 0.75, 44.36], [1.97, 7.33, 42.17], [4.25, 0.75, 42.17], [3.53, 7.33, 39.98], [1.25, 0.75, 39.98], [0.52, 7.33, 37.79], [2.8, 0.75, 37.79], [2.08, 7.33, 35.6], [4.36, 0.75, 35.6], [3.42, 2.07, 46.55], [1.14, 3.39, 46.55], [0.41, 2.07, 44.36], [2.69, 3.39, 44.36], [1.97, 2.07, 42.17], [4.25, 3.39, 42.17], [3.53, 2.07, 39.98], [1.25, 3.39, 39.98], [0.52, 2.07, 37.79], [2.8, 3.39, 37.79], [2.08, 2.07, 35.6], [4.36, 3.39, 35.6], [3.42, 4.7, 46.55], [1.14, 6.02, 46.55], [0.41, 4.7, 44.36], [2.69, 6.02, 44.36], [1.97, 4.7, 42.17], [4.25, 6.02, 42.17], [3.53, 4.7, 39.98], [1.25, 6.02, 39.98], [0.52, 4.7, 37.79], [2.8, 6.02, 37.79], [2.08, 4.7, 35.6], [4.36, 6.02, 35.6]], "relaxed_positions_A": [[2.28, 1.32, 7.21], [4.56, 2.64, 7.92], [0.01, 0.0, 9.66], [2.28, 1.32, 11.25], [4.56, 2.63, 12.25], [2.28, 1.32, 14.17], [4.56, 2.63, 15.18], [0.0, 0.0, 16.81], [2.28, 1.32, 18.45], [4.56, 2.63, 19.46], [2.28, 1.32, 21.37], [4.56, 2.63, 22.38], [0.0, 0.0, 24.02], [2.28, 1.32, 25.66], [4.56, 2.63, 26.66], [2.28, 1.32, 28.58], [4.55, 2.63, 29.61], [-0.02, -0.04, 31.0], [1.32, 0.65, 33.35], [3.51, 2.34, 33.45], [4.56, 5.27, 7.21], [2.28, 6.59, 7.92], [2.29, 3.95, 9.66], [0.0, 5.26, 11.25], [2.28, 6.58, 12.25], [4.56, 5.26, 14.17], [2.28, 6.58, 15.18], [2.28, 3.95, 16.81], [4.56, 5.26, 18.45], [2.28, 6.58, 19.46], [4.56, 5.26, 21.37], [2.28, 6.58, 22.38], [2.28, 3.95, 24.02], [4.56, 5.26, 25.66], [2.28, 6.58, 26.66], [4.56, 5.26, 28.58], [2.28, 6.57, 29.62], [2.29, 3.94, 31.05], [0.63, 4.62, 33.29], [3.01, 6.35, 33.47], [3.5, 7.33, 46.56], [1.22, 0.75, 46.56], [0.5, 7.33, 44.37], [2.78, 0.75, 44.37], [2.05, 7.33, 42.18], [4.33, 0.75, 42.18], [3.56, 7.32, 40.02], [1.29, 0.75, 39.99], [0.53, 7.35, 37.83], [2.84, 0.75, 37.83], [2.02, 7.38, 35.73], [4.3, 0.76, 35.57], [3.5, 2.07, 46.56], [1.22, 3.38, 46.56], [0.5, 2.07, 44.37], [2.78, 3.38, 44.37], [2.05, 2.07, 42.18], [4.33, 3.38, 42.18], [3.55, 2.07, 40.02], [1.29, 3.38, 40.0], [0.52, 2.05, 37.81], [2.81, 3.38, 37.82], [2.0, 2.08, 35.73], [4.36, 3.42, 35.65], [3.5, 4.7, 46.56], [1.22, 6.01, 46.56], [0.5, 4.7, 44.37], [2.78, 6.01, 44.37], [2.05, 4.7, 42.18], [4.33, 6.01, 42.18], [3.56, 4.7, 40.0], [1.29, 6.02, 39.99], [0.52, 4.7, 37.86], [2.82, 6.02, 37.81], [2.06, 4.74, 35.68], [4.41, 6.03, 35.64]], "largest_force_eV_per_A": 0.046}, "notes_on_the_results": {"warnings": ["The Fermi level has reached r²SCAN's own conduction band, whose carriers hold it back, so the barriers are less sure. The edges are read just behind the relaxed atoms.", "A negative barrier's size isn't reliable, since the edges were corrected after the charge had settled, and the k-mesh misses the band's extremum. It means that there is little or no barrier, and that the other is about the gap.", "The joined cell has rearranged, moving an atom of Sb in Mg₃Sb₂ by 1.3 Å, and another search could end elsewhere."]}, "run_times": ["structure search with the learned potential PET-MAD and D3 (76 atoms): 106 s on 16 vCPUs (AMD EPYC).", "r²SCAN+rVV10 potentials and edges of a bulk crystal in our DFT code (5 atoms): 9 s on 16 vCPUs (AMD EPYC).", "HSE06 band edges of a bulk crystal in our DFT code (5 atoms): 8 s on 16 vCPUs (AMD EPYC).", "r²SCAN+rVV10 relaxation of a slab in our DFT code, 3 runs (36 to 76 atoms): 30 to 847 s each on 16 vCPUs (Intel Xeon).", "r²SCAN+rVV10 single point of a slab in our DFT code, 3 runs (36 to 76 atoms): 53 to 1,424 s each on 16 vCPUs (Intel Xeon).", "r²SCAN+rVV10 single point of a slab in our DFT code, with no result as it stopped with an error: 652 s on 16 vCPUs (AMD EPYC)."]}